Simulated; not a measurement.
{"title": "Diffusion of Ni through TiB₂, as an interstitial", "series": ["Guests in TiB₂, between the sites", "Ni in conducting borides, oxides and phosphides, between the sites"], "method": "Plane-wave PAW DFT in our DFT code, in a neutral periodic cell of the ideal crystal, of fixed size, at 0 K, with no zero-point energy or spin–orbit coupling. The learned potential PET-OMat-S 1.0 proposed starting structures, and gives none of the values. r²SCAN relaxed them with quicker settings: a 2×2×2 k-mesh, a smearing of 0.2 eV, coarser grids, larger cores for a host's late metals, and plane waves that fade out around 390 eV. r²SCAN's energies are single points at those structures, on a 6×6×5 mesh (interpolated from a coarser one) with that cutoff at 510 eV and a search for lower electronic and magnetic states, and are extrapolated from a smearing of 0.1 eV to none. PBEsol, RPBE and optB86b-vdW gave single points on the coarse mesh, with spin only where r²SCAN has moments and with those structures stretched to each one's own lattice, and take r²SCAN's correction for the mesh. HSE06 did likewise at r²SCAN's lattice, for r²SCAN's lowest form and highest saddle alone, though a hybrid on so coarse a mesh is unreliable in a conductor.", "search": "The potential found 8 forms and tried 41 paths between them. r²SCAN then made 16 relaxations, screened the saddles that could matter by single points, and made 12 climbing-image elastic bands, from bent starts. No saddle's vibrations were calculated. The search lets the guest push out a host atom that stays near, but adds no other defect to the ideal crystal. This is diffusion through the perfect lattice, while in a real film grain boundaries are often much faster.", "definitions": "The migration barrier is the highest saddle of the lowest path found on which the guest can travel without end, over the defect's lowest form. The highest saddle over the guest's own element is the solution energy plus the barrier. The guest comes from face-centred cubic Ni, whose atoms' moments, in μB, are 0.7 in r²SCAN, 0.6 in PBEsol, 0.7 in RPBE and 0.6 in optB86b-vdW. A relaxation volume is by how much the defect would swell the crystal at a fixed shape (which the bulk modulus also assumes), and directions are on the conventional cell's three axes.", "known_errors": "Interstitials' barriers in compounds haven't been checked against measurements. In tests, a final mesh 1.6 times as dense moved 9 barriers by 0.01 eV on average (0.4% of their size, and 0.03 eV at most), and 21 vacancies' formation energies by 0.03 eV on average (1.4% of their size, and 0.13 eV at most). Cells of twice the size moved 14 barriers by 0.09 eV on average (3.0% of their size, and 0.39 eV at most), and 12 vacancies' formation energies by 0.07 eV on average (2.3% of their size, and 0.29 eV at most). VASP in our DFT code's place moved 7 barriers by 0.01 eV on average (0.3% of their size, and 0.02 eV at most), and 4 vacancies' formation energies by 0.01 eV on average (0.3% of their size, and 0.02 eV at most). The search can miss a lower path or form. Of 53 routes that a test searched again, twice as hard and with other potentials, 4 ended with a saddle or a resting form over 0.1 eV lower, and 2 with one that much higher, by up to 23% of the barrier. ", "host": {"name": "TiB₂", "structure": "AlB₂ type", "space_group": "P6/mmm (191)", "r²SCAN lattice constants, Å": [3.025, 3.025, 3.222], "r²SCAN bulk modulus, GPa": 263, "supercell": "192 sites, at least 12.1 Å from their images", "formation energy, eV per atom": {"r²SCAN": -1.12, "PBEsol": -1.13, "RPBE": -1.04, "optB86b-vdW": -1.1}, "r²SCAN mean Bader charges, e": {"Ti": 1.54, "B": -0.77}, "r²SCAN chemical potentials, in eV from the pure elements'": {"Ti-rich": {"Ti": 0.0, "B": -1.68}, "B-rich": {"Ti": -3.36, "B": 0.0}}}, "values": {"migration barrier, eV": {"r²SCAN": 0.32, "PBEsol": 0.34, "RPBE": 0.38, "optB86b-vdW": 0.33, "HSE06": 0.36}, "solution energy, eV": {"r²SCAN": 7.05, "PBEsol": 6.97, "RPBE": 6.88, "optB86b-vdW": 6.89}, "highest saddle over the guest's own element, eV": {"r²SCAN": 7.38, "PBEsol": 7.31, "RPBE": 7.27, "optB86b-vdW": 7.22}, "directions": "That barrier is for travel within the (0 0 1) plane or any equivalent.", "migration barrier in all three dimensions (an upper bound), eV": {"r²SCAN": 1.52, "PBEsol": 1.4, "RPBE": 1.43, "optB86b-vdW": 1.44}, "agreement": "r²SCAN, PBEsol, RPBE and optB86b-vdW put the migration barrier from 0.32 to 0.38 eV, a spread of 19% of r²SCAN's value."}, "rates": {"about": "Each is log₁₀ of a rate in s⁻¹, as ν exp(−E/kT) with that functional's energy. ν is 3 THz, the frequency in a sine-shaped well of the limiting hop's r²SCAN height, length and mass. That leaves out the entropy and the number of equivalent hops, which can add two or more decades, and an error of 0.1 eV is 0.75 decades at 400 °C.", "one interstitial's passages over the highest saddle": {"100 °C": {"r²SCAN": 8.1, "PBEsol": 7.9, "RPBE": 7.3, "optB86b-vdW": 8.0}, "400 °C": {"r²SCAN": 10.0, "PBEsol": 9.9, "RPBE": 9.6, "optB86b-vdW": 10.0}, "800 °C": {"r²SCAN": 10.9, "PBEsol": 10.9, "RPBE": 10.7, "optB86b-vdW": 10.9}}}, "the lowest form, in r²SCAN": {"form": "The guest lies off the sites, 1.63 Å from the nearest.", "guest's nearest atoms' distances, Å": {"B": [1.89, 1.89, 2.21, 2.21], "Ti": [2.01, 2.02, 2.19]}, "guest's Bader charge, e": -0.42, "guest's Bader volume, Å³": 9.4, "guest's moment, μB": 0.0, "relaxation volume, Å³": 15.8, "atoms around the guest (x y z from it, Å)": "B -0.24 0.13 1.87; B -0.24 0.13 -1.87; Ti 1.62 1.20 0.00; Ti -0.24 -2.00 0.00; Ti -1.90 1.09 0.00; B 1.29 -0.75 1.63; B 1.29 -0.75 -1.63; B -0.20 1.86 1.64; B -0.20 1.86 -1.64; B -1.72 -0.77 1.64; B -1.72 -0.77 -1.64; Ti 2.82 -1.63 0.00; B 2.84 0.12 1.63; B 2.84 0.12 -1.63; B 1.31 -2.52 1.63; B 1.31 -2.52 -1.63; B 1.33 2.75 1.64; B 1.33 2.75 -1.64; B -1.72 -2.53 1.64; B -1.72 -2.53 -1.64"}, "the highest saddle, in r²SCAN": {"on a hop in which": "the guest moves 1.65 Å", "guest's nearest atoms' distances, Å": {"Ti": [1.95, 1.95], "B": [1.95, 1.95, 1.97, 1.97]}, "guest's Bader charge, e": -0.48, "guest's Bader volume, Å³": 9.6, "guest's moment, μB": 0.0, "relaxation volume, Å³": 16.0, "atoms around the guest (x y z from it, Å)": "Ti -0.98 1.69 0.02; B 0.79 0.45 -1.73; B -0.78 -0.46 -1.73; Ti 0.98 -1.69 0.02; B 0.78 0.45 1.75; B -0.78 -0.45 1.75; Ti 2.26 1.30 0.02; Ti -2.26 -1.31 0.02; B 0.74 2.21 -1.63; B -2.29 0.46 -1.63; B -0.74 -2.21 -1.63; B 2.29 -0.46 -1.63; B 0.74 2.21 1.66; B -2.29 0.46 1.66; B -0.74 -2.21 1.66; B 2.29 -0.46 1.66"}, "path": {"about": "Energies here are r²SCAN's with the quicker settings, over form A, which is the lowest with the final ones. These hops can be repeated without end, and each round advances the guest by 1.51 Å along [1 0 0] on average.", "forms": {"A": {"energy, eV": 0.0, "form": "The guest lies off the sites, 1.63 Å from the nearest."}}, "hops": [{"from": "A", "to": "A", "in which": "the guest moves 1.65 Å", "top, eV": 0.29}]}, "run_times": ["r²SCAN relaxation of the perfect supercell, in our DFT code (192 atoms): 76 s on 16 vCPUs (AMD EPYC).", "r²SCAN single points at the full cutoff, on the fine mesh with a search for lower electronic states, and on the coarse mesh, in our DFT code, 5 runs (192 to 193 atoms): 536 to 2,104 s each on 32 vCPUs (AMD EPYC 9755, Intel Xeon).", "single points in PBEsol, RPBE, optB86b-vdW, in our DFT code, 2 runs (192 to 193 atoms): 270 to 1,050 s each on 8 vCPUs (AMD EPYC, Intel Xeon).", "relaxations of a reference crystal or molecule in each functional, in our DFT code, 8 runs (1 to 36 atoms): 7 to 52 s each on 8 vCPUs (AMD EPYC).", "a search for forms and paths with the learned potential PET-OMat-S 1.0, which only proposes structures (193 atoms): 673 s on 8 vCPUs (Intel Xeon).", "a stretch of the search for the lowest path, which is many r²SCAN relaxations and elastic bands, in our DFT code, 3 runs (193 atoms): 2 to 3,084 s each on 16 vCPUs (AMD EPYC, Intel Xeon).", "single points in HSE06, in our DFT code (193 atoms): 3,338 s on 32 vCPUs (Intel Xeon)."]}